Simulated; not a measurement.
{"reaction": "AlF3 + SiCl2 → Al(SiCl2F)F2", "what": "Insertion in the gas: SiCl2 inserts into the Al–F bond.", "about": "One reaction of two uncharged molecules in the gas. The first is a precursor for atomic layer or chemical vapour deposition, a fragment of one or the product of its earlier exchanges, and the other a co-reactant, etchant, by-product or radical that it may meet. Such reactions run where doses overlap, and are only analogues of those on a surface. The reaction was listed by rule, so the same pair may react faster in another way, and its molecules may never have been made. Each is taken as a monomer, though some, such as BH3 and many of Al's, dimerise. Formulas show which atoms are joined, and no multiple bonds.", "method": {"program": "PySCF 2.15.1, in Gaussian basis sets with density fitting. Elements beyond Kr have scalar-relativistic core potentials, and lighter ones no relativity.", "search": "The learned potential OrbMol-v2 searched each molecule's shapes, conformers and spins. It sought the path from random guesses with the bonds half made, and by drawing the free molecules together, and followed each saddle down on both sides. Isomers of one complex are taken to interconvert freely.", "structures": "The lowest few forms of each molecule and the lowest path's saddles were relaxed in ωB97X-D3(BJ), in def2-TZVP with def2-SVP on C and H. So were that path's intermediates, and the reactants' complex and the deepest one where the potential binds them by over 34 kJ/mol, in one whole spin. That functional also gave the harmonic vibrations (by finite differences), the dipoles, the Mayer bond orders and the Hirshfeld charges, whose free atoms are spherical, spin-restricted Hartree–Fock ones.", "energies": "Single points on those structures in def2-TZVPD, with no counterpoise correction. ωB97M-V is the main method, and each molecule has the spin that is lowest in it. Open shells are unrestricted, and so is a singlet saddle, pair's complex or molecule with a partly filled d shell, where ωB97X-D3(BJ) finds that lower. Those states were tested for stability only in that functional, from which the others start. The d⁰ molecules of Cr, Ru and Os were tested too, unless a doubt says otherwise, but are taken as open shells only where all four functionals prefer that by 8 kJ/mol or more, since exact exchange favours it. Other singlet molecules are restricted and untested. r²SCAN has no exact exchange, and usually puts barriers too low. Spin–orbit coupling is left out, but for the levels of free O, OH and halogen atoms, which are from separate first-order PBE0 runs in our DFT code.", "CCSD(T)": "On restricted Hartree–Fock orbitals with a frozen core, in def2-TZVPP, plus MP2's change on going to def2-QZVPP. It isn't extrapolated to a complete basis. Transition metals' outer s and p shells, and the d shells of Ga to Br and In to I, are correlated in these valence bases with no counterpoise correction, which overbinds their saddles and complexes (by up to 26 kJ/mol, or 39%, in a few tests in MP2).", "thermal_terms": "Ideal gases at 1 bar, of rigid rotors with unscaled harmonic vibrations, each in one conformer. The entropy of modes under about 100 cm⁻¹ is damped by Grimme's formula. All the methods share these terms."}, "known_errors": ["Against measurements on small molecules, ωB97M-V missed three of our five marks. Its reaction enthalpies are off by 7 kJ/mol on average (8%) in 27 cases with no transition metal, which passed, and by 20 (24%) in 14 with one, which missed. Its 16 rates of abstraction are off threefold on average, which passed. Its 12 other rates are off twentyfold, and their changes between like cases by 106%, which missed. The worst are its only two of transition metals: Ti(NMe2)4 with NH3 is ten million times too slow, for no known reason, and Fe(CO)4 with H2, which changes spin, 20,000 times too fast. Its 20 activation energies are off by 7 kJ/mol (42%), which missed. In that order CCSD(T), which lacks that Ti case, is off by 6%, 16%, elevenfold, eightfold and 21%. Four more cases have no calculated rate. Nearly all the rates are of silanes and germanes, and none is of Mo, W, Ru, Rh or Ir, nor of an exchange between centres, a silylation, an addition to an oxo or a transfer of O.", "In 47 random cases with a rate, most of them small, a separate search from other random starts gave one over ten times higher in 1 (2%), by 300,000 times, and over ten times lower in 2.", "DFT refines only the potential's lowest saddle for a stage, unless that fails. "], "molecules": {"AlF3": {"spin": "singlet", "reacting_bonds": ["Al–F 1.64 Å, order 1.15"], "charges_e": ["Al +0.86"], "dipole_D": 0.0, "symmetry_number": 6}, "SiCl2": {"spin": "singlet", "dipole_D": 0.89, "symmetry_number": 2}, "Al(SiCl2F)F2": {"spin": "singlet", "reacting_bonds": ["Al–Si 2.42 Å, order 0.90", "Si–F 1.59 Å, order 1.15"], "charges_e": ["Al +0.65", "Si +0.30"], "dipole_D": 0.28, "symmetry_number": 1}}, "the_parted_bond_in_the_product": "Al–F 3.35 Å, order 0.02", "reaction_enthalpy_at_298_K_kJ_mol": {"ωB97M-V": -97.0, "PW6B95-D3(BJ)": -106.5, "PBE0-D3(BJ)": -121.7, "r²SCAN-D4": -121.0, "CCSD(T)": -102.7, "range": "24.7 kJ/mol, 22% of their mean size", "signs": "agree"}, "of_which_zero_point_kJ_mol": 6.1, "reaction_entropy_at_298_K_J_mol_K": -142.4, "ωB97M-V_reaction_free_energy_at_1_bar_kJ_mol": {"100 °C": -43.0, "200 °C": -27.6, "300 °C": -12.2, "400 °C": 3.1}, "paths": [{"whole_spin": "singlet", "tries": 192, "path": "The lowest found, which DFT didn't confirm whole, so it has no rate. A lower one may exist.", "stages": [{"no_barrier": "On the potential the free reactants can fall together into an intermediate with both the old and the new bonds with no barrier. ωB97X-D3(BJ) single points at 22 places on that approach, from +0 to -90 kJ/mol over those molecules in their lowest spins, show none over 4 kJ/mol, though one between two of them wouldn't show, and that functional and basis tend to bind more than ωB97M-V does."}, {"no_saddle_in_DFT": "The potential has one between an intermediate with both the old and the new bonds and the product. DFT converged one from it, but its descents didn't reach those minima.", "electronic_energy_of_the_potentials_saddle_over_the_free_reactants_kJ_mol": {"ωB97M-V": -58.7, "PW6B95-D3(BJ)": -67.6, "PBE0-D3(BJ)": -77.3, "r²SCAN-D4": -82.3, "range": "23.6 kJ/mol, 33% of their mean size", "signs": "agree"}}], "lowest_complexes_found": [{"what": "the reactants' complex", "enthalpy_over_the_free_reactants_at_298_K_kJ_mol": {"ωB97M-V": -119.8, "PW6B95-D3(BJ)": -119.8, "PBE0-D3(BJ)": -118.0, "r²SCAN-D4": -121.3, "range": "3.3 kJ/mol, 3% of their mean size", "signs": "agree"}, "entropy_at_298_K_J_mol_K": -153.1, "parting": ["Al–F 1.81 Å, order 0.60"], "forming": ["Al–Si 3.02 Å, order 0.04", "Si–F 1.85 Å, order 0.57"], "other_bonds_between_the_two": ["Al–Cl 2.20 Å, order 0.79"], "charge_on_the_first_reactants_atoms_e": -0.13}]}], "run_times": ["search over shapes, conformers and spins, with the learned potential OrbMol-v2, 3 runs (3 to 7 atoms): 10 to 16 s each on 4 vCPUs (AMD EPYC, Intel Xeon).", "ωB97X-D3(BJ) relaxations and vibrations, and single points in four functionals, in PySCF, 2 runs (3 to 4 atoms): 55 to 74 s each on 4 vCPUs (AMD EPYC).", "ωB97X-D3(BJ) relaxations and vibrations, and single points in four functionals, in PySCF (7 atoms): 348 s on 8 vCPUs (AMD EPYC).", "search for a reaction's path, with the learned potential OrbMol-v2, 2 runs (7 atoms): 139 to 284 s each on 16 vCPUs (AMD EPYC, Intel Xeon).", "ωB97X-D3(BJ) single points along a path, in PySCF (7 atoms): 192 s on 8 vCPUs (AMD EPYC).", "ωB97X-D3(BJ) saddle search and vibrations, and single points in four functionals, in PySCF (7 atoms): 1,768 s on 8 vCPUs (AMD EPYC).", "ωB97X-D3(BJ) relaxation of a complex, its vibrations, and single points in four functionals, in PySCF, 2 runs (7 atoms): 306 to 380 s each on 8 vCPUs (AMD EPYC, Intel Xeon).", "CCSD(T) in a triple-zeta basis, and MP2 in that and a quadruple-zeta one, in PySCF, 2 runs (3 to 4 atoms): 32 to 43 s each on 4 vCPUs (AMD EPYC).", "CCSD(T) in a triple-zeta basis, and MP2 in that and a quadruple-zeta one, in PySCF (7 atoms): 742 s on 8 vCPUs (AMD EPYC)."]}